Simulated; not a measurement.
{"formula": "FrAuH3", "space_group": "I4/mmm", "property": "Bader charges", "method": {"name": "r²SCAN, with Bader's analysis of the density", "program": "our DFT code", "known_error": "In our tests on over 100 crystals, our DFT code's and VASP's mean charges of an element differed by 0.01 e in the median, and by about 0.3 e at most, in perchlorates, where our DFT code's match a calculation with all the electrons."}, "notes": ["Sites are numbered by element in the order of the structure's list, and are given only where an element's atoms differ by 0.05 e or more.", "A Bader charge is not an oxidation state: in a salt it's usually smaller, and in an alloy it also counts how the atoms share the space.", "Our own script averages the atoms' charges, and gives any maximum of the density on a bond between two like atoms of a non-metal or metalloid to those atoms.", "The values leave out spin–orbit coupling.", "The remaining notes are on the crystal's structure and ground state.", "Nearly all the compounds of Fr from which the hull is built are copies of like elements' compounds, so a missing competing phase is likelier than usual.", "The gap in r²SCAN is typically 20 to 30% too narrow, by our tests."], "values": {"mean_charges_e": {"Fr": 0.85, "Au": -0.09, "H": -0.25}, "charges_of_unlike_sites_e": {"Au1": -0.22, "Au2": 0.05, "H1": -0.3, "H2": -0.23}, "mean_basin_volumes_Å3": {"Fr": 41.6, "Au": 30.3, "H": 9.2}}, "structure": {"cell": {"a": 6.558, "c": 9.24}, "sites": [["Fr", "4d", 0, 0.5, 0.25], ["Au", "2a", 0, 0, 0], ["Au", "2b", 0, 0, 0.5], ["H", "4e", 0, 0, 0.1784], ["H", "8h", 0.3236, 0.3236, 0]], "relaxed_in": "r²SCAN", "starting_structure": "a guess, made by putting other elements into another crystal's structure, with its cell estimated from like compounds, by learned potentials and a fit to DFT's volumes"}, "ground_state": {"method": "r²SCAN", "program": "our DFT code", "energy_above_hull_meV_per_atom": 0, "magnetic_order": "none"}, "run_times": {"this_property": ["Our DFT code, r²SCAN single point with Bader charges (10 atoms, 192 k-points): 14 s on 4 vCPUs (Intel Xeon)."]}}